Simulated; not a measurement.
{"series": "W clusters on Si(100)-(2×1), with one NH₂ and one H on each dimer, and every NH₂ on the same side of the row", "what_changes": "the number of atoms", "about": "These values are gathered from the members' own records, and the series may have further members that aren't given here. A pair of members is compared in the methods that have both. The methods disagree on it if two put it in opposite orders, each by more than any stated margin, and it's otherwise too close to tell if one is within that margin. Signs are counted likewise. A percentage is null where the mean size is within the margin. Agreement between methods doesn't show that they're right.", "quantities": [{"quantity": "energy per atom over the bulk metal, in eV", "methods_and_checks": ["Slab DFT in our DFT code, on the lowest flat and heaped clusters that a search with learned potentials and DFT found. Each semilocal method relaxed those, and any hybrid's or VASP's values are single points. A positive binding is a gain. One that breaks or much stretches a bond of the slab counts as reacted, and is used only where no other was found, or where most clusters react. A cluster is heaped if an atom sits on top of others, or stands over 1.2 Å above one and clearly further from the slab, so an upright one counts. Any other is called flat, and can be tilted, puckered or even three-dimensional. Either may be a saddle. This method missed our own marks against measurements. In r²SCAN+rVV10, dimers' binding on metals had a median error of 47% (0.09 eV; always guessing the measured median gives 34%), too strong in 6 of 14, with the right sign in 10 of 11 changes over 0.1 eV. Lone atoms' binding, nearly all on metals, had a median error of 26% (0.53 eV; always guessing the measured median gives 15%), too strong in 21 of 26, with the right sign in 48 of 62 changes over 0.1 eV. Whether the flat cluster of six is the lower gave the observed wetting in 50 of 59 pairs, and wrongly said 'wets' in 9 and 'does not wet' in 0, while guessing that metals alone are wetted gets 50. No nitride, silica or passivated face was among these. The search can miss a form's lowest cluster, and the slab, its mesh or a sheet's cell can be too small. A search of twice the effort from another seed, on 25 random pairs whose surface mostly stays intact, ended over 0.1 eV lower for 8 of 129 structures and as much higher for 1 (by at most 1.2 eV, or 11% of that one's binding against free atoms). It found 6 forms that the first hadn't, and missed 3. With a denser mesh (and a metal one layer thicker) or a wider sheet, the binding per atom of 12 clusters of four against free atoms moved by at most 0.09 eV (2%). Heaped less flat moved by at most 0.11 eV (10% of its mean size), but for one case whose new search missed the lowest heap, by 2.0 eV."], "members": [{"member": "2 atoms", "note": "The cluster that the energies use lies wholly beneath the slab's top layer, so they say nothing of how the metal binds to this surface or wets it. The surface reacts, and a lower structure may well have been missed.", "r²SCAN+rVV10": 3.02, "PBEsol": 2.51, "rev-vdW-DF2": 2.81}, {"member": "3 atoms", "note": "The cluster that the energies use lies wholly beneath the slab's top layer, so they say nothing of how the metal binds to this surface or wets it. The surface reacts, and a lower structure may well have been missed.", "r²SCAN+rVV10": 2.62, "PBEsol": 2.22, "rev-vdW-DF2": 2.47}], "agreement": {"margin": 0.04, "all methods": {"on_each_member's_sign": {"agree": 2, "disagree": 0}, "on_each_pair's_order": {"agree": 1, "disagree": 0}}, "PBEsol against r²SCAN+rVV10": {"on_each_member's_sign": {"agree": 2, "disagree": 0}, "on_each_pair's_order": {"agree": 1, "disagree": 0}, "mean_difference": -0.455, "mean_absolute_difference_as_percent_of_the_mean_size": 16.1, "mean_absolute_difference_in_changes_between_members_as_percent_of_their_mean_size": 27.5}, "rev-vdW-DF2 against r²SCAN+rVV10": {"on_each_member's_sign": {"agree": 2, "disagree": 0}, "on_each_pair's_order": {"agree": 1, "disagree": 0}, "mean_difference": -0.18, "mean_absolute_difference_as_percent_of_the_mean_size": 6.4, "mean_absolute_difference_in_changes_between_members_as_percent_of_their_mean_size": 15.0}}}]}